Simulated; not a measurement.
{"reaction": "HfI4 + Si(OH)3(Si(OH)3) → Hf(Si(OH)3)I3 + SiI(OH)3", "site": "Si(OH)3(Si(OH)3) stands for an oxygen vacancy, which is an Si–Si bond. The surface is silica.", "what": "Exchange. It breaks Hf–I and Si–Si, and makes Hf–Si and Si–I.", "about": "In area-selective deposition, unwanted growth often starts at a few sites or flaws of the surface that should stay bare. This is one first reaction at such a site, of a precursor, a fragment of one, an inhibitor, a co-reactant or a by-product. The second reactant is a small molecule that stands for one site of a surface, and its other groups only cap the bonds that would go on into the solid. It's free in the gas, so it lacks the solid's stiffness, crowding and neighbouring sites, and a cap that bends round and binds can set a value or a trend. Each molecule is taken as a monomer, though some dimerise, as many of Al's do. The entropies and rates are those of two free molecules, so they don't give a chance of sticking to a surface. The reaction was listed by rule, so the same pair may react faster in another way, and its molecules may never have been made. A complex may be held by a cap, and needn't be the lowest. Formulas show which atoms were joined at the start, and no multiple bonds.", "method": {"program": "PySCF 2.15.1, in Gaussian basis sets with density fitting. Elements beyond Kr have scalar-relativistic core potentials, and lighter ones no relativity.", "search": "The learned potential OrbMol-v2 searched each molecule's shapes, conformers and spins. It sought the path from random guesses with the bonds half made, and by drawing the free molecules together, and followed each saddle down on both sides. Isomers of one complex are taken to interconvert freely.", "structures": "The lowest few forms of each molecule and the lowest path's saddles were relaxed in ωB97X-D3(BJ), in def2-TZVP with def2-SVP on C and H. So were that path's intermediates, and the reactants' complex and the deepest one where the potential binds them by over 34 kJ/mol, in one whole spin. That functional also gave the harmonic vibrations (by finite differences), the dipoles, the Mayer bond orders and the Hirshfeld charges, whose free atoms are spherical, spin-restricted Hartree–Fock ones.", "energies": "Single points on those structures in def2-TZVPD, with no counterpoise correction. ωB97M-V is the main method, and each molecule has the spin that is lowest in it. Open shells are unrestricted, and so is a singlet saddle, pair's complex or molecule with a partly filled d shell, where ωB97X-D3(BJ) finds that lower. Those states were tested for stability only in that functional, from which the others start. The d⁰ molecules of Cr, Ru and Os were tested too, unless a doubt says otherwise, but are taken as open shells only where all four functionals prefer that by 8 kJ/mol or more, since exact exchange favours it. Other singlet molecules are restricted and untested. r²SCAN has no exact exchange, and usually puts barriers too low. Spin–orbit coupling is left out, but for the levels of free O, OH and halogen atoms, which are from separate first-order PBE0 runs in our DFT code.", "CCSD(T)": "On restricted Hartree–Fock orbitals with a frozen core, in def2-TZVPP, plus MP2's change on going to def2-QZVPP. It isn't extrapolated to a complete basis. Transition metals' outer s and p shells, and the d shells of Ga to Br and In to I, are correlated in these valence bases with no counterpoise correction, which overbinds their saddles and complexes (by up to 26 kJ/mol, or 39%, in a few tests in MP2).", "thermal_terms": "Ideal gases at 1 bar, of rigid rotors with unscaled harmonic vibrations, each in one conformer. The entropy of modes under about 100 cm⁻¹ is damped by Grimme's formula. All the methods share these terms.", "rates": "Transition-state theory from the free reactants over each saddle, with Eckart's tunnelling. That is in series with their meeting, as hard spheres 5 Å across, and with the products' parting, by detailed balance with such a meeting (or for a single product, with its falling apart at kT/h). They're forward rates, in the limit of high pressure, with any complex in a steady state. An error of 10 kJ/mol changes one eightfold at 300 °C. The shared entropies' error can be tenfold too, and isn't in the spread."}, "known_errors": ["Against measurements on small molecules, ωB97M-V missed three of our five marks. Its reaction enthalpies are off by 7 kJ/mol on average (8%) in 27 cases with no transition metal, which passed, and by 20 (24%) in 14 with one, which missed. Its 16 rates of abstraction are off threefold on average, which passed. Its 12 other rates are off twentyfold, and their changes between like cases by 106%, which missed. The worst are its only two of transition metals: Ti(NMe2)4 with NH3 is ten million times too slow, for no known reason, and Fe(CO)4 with H2, which changes spin, 20,000 times too fast. Its 20 activation energies are off by 7 kJ/mol (42%), which missed. In that order CCSD(T), which lacks that Ti case, is off by 6%, 16%, elevenfold, eightfold and 21%. Four more cases have no calculated rate. Nearly all the rates are of silanes and germanes, and none is of Mo, W, Ru, Rh or Ir, nor of an exchange between centres, a silylation, an addition to an oxo or a transfer of O.", "In 47 random cases with a rate, most of them small, a separate search from other random starts gave one over ten times higher in 1 (2%), by 300,000 times, and over ten times lower in 2.", "DFT refines only the potential's lowest saddle for a stage, unless that fails. ", "No site's model was checked against a measurement on a surface. So a small difference between two sites may be chance."], "molecules": {"HfI4": {"spin": "singlet", "reacting_bonds": ["Hf–I 2.64 Å, order 1.26"], "charges_e": ["Hf +0.39"], "dipole_D": 0.0, "symmetry_number": 12}, "Si(OH)3(Si(OH)3)": {"spin": "singlet", "reacting_bonds": ["Si–Si 2.32 Å, order 0.88"], "charges_e": ["Si +0.42"], "dipole_D": 0.12, "symmetry_number": 2}, "Hf(Si(OH)3)I3": {"spin": "singlet", "reacting_bonds": ["Hf–Si 2.62 Å, order 0.86"], "charges_e": ["Hf +0.40"], "dipole_D": 3.55, "symmetry_number": 1}, "SiI(OH)3": {"spin": "singlet", "reacting_bonds": ["Si–I 2.43 Å, order 1.08"], "charges_e": ["Si +0.48"], "dipole_D": 0.64, "symmetry_number": 3}}, "reaction_enthalpy_at_298_K_kJ_mol": {"ωB97M-V": 74.8, "PW6B95-D3(BJ)": 82.5, "PBE0-D3(BJ)": 85.5, "r²SCAN-D4": 86.3, "CCSD(T)": 88.2, "range": "13.4 kJ/mol, 16% of their mean size", "signs": "agree"}, "of_which_zero_point_kJ_mol": -2.2, "reaction_entropy_at_298_K_J_mol_K": 28.2, "ωB97M-V_reaction_free_energy_at_1_bar_kJ_mol": {"100 °C": 64.0, "200 °C": 60.8, "300 °C": 57.5, "400 °C": 54.2}, "paths": [{"whole_spin": "singlet", "tries": 668, "path": "The lowest found. A lower one may exist.", "stages": [{"saddle_between": "the reactants' complex and the products' complex, by descents in DFT", "imaginary_mode_cm-1": "123i", "enthalpy_over_the_free_reactants_at_298_K_kJ_mol": {"signs": "agree"}, "of_which_zero_point_kJ_mol": 3.1, "entropy_at_298_K_J_mol_K": -203.9, "parting": ["Hf–I 2.99 Å, order 0.45", "Si–Si 3.18 Å, order 0.10"], "forming": ["Hf–Si 2.66 Å, order 0.81", "Si–I 2.45 Å, order 0.97"], "other_bonds_between_the_two": ["Hf–O 2.22 Å, order 0.45", "Hf–O 2.36 Å, order 0.31"], "charge_on_the_first_reactants_atoms_e": -0.19, "structure_Å": "Hf 0.00 0.00 0.00; I 1.87 0.01 2.09; I -1.69 1.81 1.68; I -1.13 -2.17 1.24; I 1.57 -0.81 -2.03; O -1.29 1.38 -3.37; H -0.44 1.03 -3.67; Si -1.54 1.28 -1.75; O -1.79 -0.35 -1.26; H -2.49 -1.01 -1.26; O -2.98 2.05 -1.53; H -3.36 2.42 -2.34; Si -0.10 3.15 0.38; O 1.09 2.09 -0.06; H 1.84 2.00 0.57; O -0.66 3.94 -0.91; H -1.11 4.78 -0.77; O 0.48 4.25 1.43; H 0.65 3.98 2.34"}], "lowest_complexes_found": [{"what": "the reactants' complex", "enthalpy_over_the_free_reactants_at_298_K_kJ_mol": {"ωB97M-V": -133.5, "PW6B95-D3(BJ)": -132.2, "PBE0-D3(BJ)": -122.3, "r²SCAN-D4": -111.6, "range": "21.9 kJ/mol, 18% of their mean size", "signs": "agree"}, "entropy_at_298_K_J_mol_K": -196.5, "parting": ["Hf–I 2.81 Å, order 0.81", "Si–Si 2.32 Å, order 0.89"], "forming": ["Hf–Si 3.57 Å, order 0.00", "Si–I 3.46 Å, order 0.07"], "other_bonds_between_the_two": ["Hf–O 2.30 Å, order 0.37", "Hf–O 2.27 Å, order 0.41"], "charge_on_the_first_reactants_atoms_e": -0.27}]}], "rates": {"°C": [100, 200, 300, 400], "log10_rate_constant_cm3_per_molecule_and_s": {"ωB97M-V": [-23.2, -21.8, -20.8, -20.1], "PW6B95-D3(BJ)": [-22.1, -20.9, -20.1, -19.5], "PBE0-D3(BJ)": [-24.7, -23.0, -21.8, -20.9], "r²SCAN-D4": [-27.0, -24.8, -23.3, -22.2], "range": [4.9, 3.9, 3.2, 2.7]}, "ωB97M-V_log10_chance_per_collision": [-13.5, -12.1, -11.2, -10.5], "ωB97M-V_limited_at_300_°C_by": "a saddle", "ωB97M-V_tunnelling_factor_at_the_highest_saddle": [1.0, 1.0, 1.0, 1.0]}, "doubts": ["Some of these results are doubtful; see the notes after them."], "notes_on_the_results": {"doubts": ["The pair has a bound form at -133 kJ/mol in ωB97M-V, far under both the free reactants and the products. Unless only a cap holds that, the molecule may stay on the site instead, or react in another way.", "In the product the new group has bent back and binds the metal again (Hf–O 2.17 Å, order 0.51), which lowers its enthalpy and entropy. A surface may not allow that, unless it's by a neighbouring group of the site itself.", "The highest saddle is also held by another of the model's groups (Hf–O 2.22 Å, order 0.45; Hf–O 2.36 Å, order 0.31). Unless that is a neighbouring group of the site itself, a surface may not offer it, so the saddle may lie too low."]}, "run_times": ["search over shapes, conformers and spins, with the learned potential OrbMol-v2, 4 runs (5 to 14 atoms): 14 to 56 s each on 4 vCPUs (AMD EPYC).", "ωB97X-D3(BJ) relaxations and vibrations, and single points in four functionals, in PySCF, 3 runs (5 to 14 atoms): 208 to 511 s each on 8 vCPUs (AMD EPYC, Intel Xeon).", "ωB97X-D3(BJ) relaxations and vibrations, and single points in four functionals, in PySCF (11 atoms): 1,398 s on 16 vCPUs (AMD EPYC).", "search for a reaction's path, with the learned potential OrbMol-v2, 2 runs (19 atoms): 1,506 to 1,517 s each on 16 vCPUs (AMD EPYC).", "ωB97X-D3(BJ) saddle search and vibrations, and single points in four functionals, in PySCF (19 atoms): 11,727 s on 32 vCPUs (AMD EPYC).", "ωB97X-D3(BJ) relaxation of a complex, its vibrations, and single points in four functionals, in PySCF (19 atoms): 4,617 s on 32 vCPUs (AMD EPYC).", "CCSD(T) in a triple-zeta basis, and MP2 in that and a quadruple-zeta one, in PySCF, 2 runs (5 to 14 atoms): 1,367 to 1,543 s each on 16 vCPUs (AMD EPYC).", "CCSD(T) in a triple-zeta basis, and MP2 in that and a quadruple-zeta one, in PySCF (11 atoms): 4,779 s on 32 vCPUs (Intel Xeon).", "CCSD(T) in a triple-zeta basis, and MP2 in that and a quadruple-zeta one, in PySCF (8 atoms): 392 s on 8 vCPUs (AMD EPYC)."]}